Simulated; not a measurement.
{"formula": "K5AtCl4", "space_group": "R-3m", "property": "orbital make-up of the electronic states", "method": {"name": "r²SCAN+rVV10, with Löwdin's projections of the states", "program": "our DFT code", "known_error": "In our tests on 61 crystals, our DFT code and VASP agreed within 0.05 eV on a centre and 1 point on a share nine times in ten, but another choice of orbitals often changes a share by 10 to 60% of itself, and typically moves a centre by 0.1 eV, or by 0.3 for an early metal's d and 0.7 for a metal's p."}, "notes": ["Our DFT code projects the states on free atoms' orbitals, made orthogonal by Löwdin's method, and our own script averages over energy, so counts and shares are approximate.", "A shell's centre is the mean energy of the middle 80% of its filled states, over all its element's atoms, and its marks are the means around their 10% and 90% points. Its count includes its share of the bonds, so a formally empty shell has one too.", "Energies are from the valence-band top, and states are counted down to −17 eV. A shell may have gaps between its marks, so its centre is a mean and needn't be a level. Weight in a distant band can pull a mark far out, and the centre too.", "The shares of the highest filled and the lowest empty state are means over any states that are degenerate with them. Those within 0.3 eV can differ, since a flatter band nearby can outweigh that state.", "These states are calculated without spin–orbit coupling, which would split At 6p.", "The remaining notes are on the crystal's structure and ground state.", "Nearly all the compounds of At from which the hull is built are copies of like elements' compounds, so a missing competing phase is likelier than usual.", "Spin–orbit coupling, left out unless a result names it, is strong in At. In our r²SCAN tests it raised four astatides' formation energies by 0.2 eV per At atom, lowered KAtF₄'s by as much, and narrowed the astatides' gaps by up to 0.9 eV.", "The gap in r²SCAN+rVV10 is typically 20 to 30% too narrow, by our tests.", "With spin–orbit coupling a gap in r²SCAN+rVV10 is usually too narrow, so it needn't be nearer the real one than the gap without."], "caution": "Some of these results are doubtful; see the notes after them.", "values": {"filled_shells": {"K 3p": {"electrons_per_atom": 6.0, "centre_eV": -13.13, "lower_mark_eV": -13.3, "upper_mark_eV": -13.0}, "At 6p": {"electrons_per_atom": 5.7, "centre_eV": -1.04, "lower_mark_eV": -1.7, "upper_mark_eV": -0.3}, "Cl 3p": {"electrons_per_atom": 5.8, "centre_eV": -2.71, "lower_mark_eV": -3.1, "upper_mark_eV": -2.5}}, "shares_within_0.3_eV_of_the_valence_band_top_percent": {"At 6p": 98, "the rest": 1}, "shares_within_0.3_eV_of_the_conduction_band_bottom_percent": {"Cl 3p": 1, "At 6p": 1, "the rest": 98}, "shares_of_the_highest_filled_state_percent": {"At 6p": 99, "the rest": 1}, "shares_of_the_lowest_empty_state_percent": {"the rest": 100}}, "structure": {"cell": {"a": 4.539, "c": 55.701}, "sites": [["K", "3a", 0, 0, 0], ["K", "6c", 0, 0, 0.2084], ["K", "6c", 0, 0, 0.3957], ["At", "3b", 0, 0, 0.5], ["Cl", "6c", 0, 0, 0.0936], ["Cl", "6c", 0, 0, 0.3022]], "relaxed_in": "r²SCAN+rVV10", "starting_structure": "a guess, made by putting other elements into another crystal's structure, with its cell estimated from like compounds, by learned potentials and a fit to DFT's volumes"}, "ground_state": {"method": "r²SCAN+rVV10", "program": "our DFT code", "energy_above_hull_meV_per_atom": 16, "magnetic_order": "none"}, "notes_on_the_results": {"notes": ["The highest energy at which K 3p holds most of the states is −12.79 eV, and the next band begins 9.45 eV above that.", "The rest of the states lies in shells that aren't named, such as most elements' outer s, or in no orbital, as between the atoms. At the conduction-band bottom it is so large that the named shells are a poor description. Most metals' empty p shells aren't projected on, so their neighbours' counts and shares take in part of that weight."]}, "run_times": {"this_property": ["Our DFT code, r²SCAN+rVV10 single point with density of states (10 atoms, 7×7×7 k-mesh, 14×14×14 k-mesh for the density of states): 57 s on 16 vCPUs (Intel Xeon)."]}}